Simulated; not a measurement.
{"formula": "Sc2InSn2", "space_group": "P4/mbm", "property": "plasma frequency and Fermi velocity", "method": {"name": "r²SCAN", "program": "The DFT code and BoltzTraP2 26.3.1", "known_error": "In our tests on 28 metals, its plasma frequencies missed the measured ones by 13% in the median and were mostly too high, most of all in the magnets Fe and FeSn, at 1.7 and 2.6 times the measured."}, "notes": ["BoltzTraP2 interpolated the bands from 236 irreducible k-points. The sums over the Fermi surface are at 300 K, without spin–orbit coupling. The plasma frequency is Drude's, unscreened. All electrons are taken to have one mean free path λ, which isn't calculated. Correlations that make electrons heavier are left out."], "structure": {"cell": {"a": 7.584, "c": 4.149}, "sites": [["Sc", "4g", 0.1718, 0.6718, 0], ["In", "2b", 0, 0, 0.5], ["Sn", "4h", 0.3669, 0.8669, 0.5]], "relaxed_in": "r²SCAN", "starting_structure": "a guess, made by putting other elements into a known structure and scaling its cell"}, "values": {"plasma_frequency_eV": 3.35, "rms_fermi_velocity_1e5_m_per_s": 4.07, "resistivity_times_mean_free_path_1e-16_ohm_m2": 18.7, "lowest_plasma_frequency_eV": 2.85, "highest_plasma_frequency_eV": 3.58, "resistivity_times_mean_free_path_along_best_axis_1e-16_ohm_m2": 17.0, "resistivity_times_mean_free_path_along_worst_axis_1e-16_ohm_m2": 23.4}, "ground_state": {"method": "r²SCAN", "program": "dft", "energy_above_hull_meV_per_atom": 137, "magnetic_order": "none"}, "notes_on_the_results": {"notes": ["The plasma frequency is 3.58 eV in the ab plane and 2.85 along c, with a root mean square of 3.35. On their own k-mesh, these sums have 0.62 states per eV and atom at the Fermi level.", "The resistivity times λ is 17.0 × 10⁻¹⁶ Ω m² in the ab plane and 23.4 along c, with a harmonic mean of 18.7."]}, "run_times": {"this_property": ["r²SCAN single point with band energies (10 atoms, 180 k-points, bands at 42 k-points): 19 s on 4 vCPUs (AMD EPYC).", "r²SCAN single point with band energies, 4 runs (10 atoms, 180 k-points): from 8 s (bands at 96 k-points) to 20 s (bands at 320 k-points) on 16 vCPUs (AMD EPYC), summing to 54 s.", "BoltzTraP2, band interpolation and Boltzmann transport, 3 runs (10 atoms, 7 bands): from 3 s (96 irreducible k-points) to 4 s (42 irreducible k-points) on 4 vCPUs (AMD EPYC), summing to 10 s.", "Together these used 16 vCPU-minutes."]}}